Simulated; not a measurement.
{"series": "Pairs of In on a site of Hf with a defect on a site of Hf in monoclinic HfO2, at the charge +1", "what_changes": "the partner", "about": "These values are gathered from the members' own records, and the series may have further members that aren't given here. A pair of members is compared in the methods that have both. The methods disagree on it if two put it in opposite orders, each by more than any stated margin, and it's otherwise too close to tell if one is within that margin. Signs are counted likewise. A percentage is null where the mean size is within the margin. Agreement between methods doesn't show that they're right.", "quantities": [{"quantity": "the relaxation volume with the Fermi level tied to the conduction band's edge, in Å³", "methods_and_checks": ["Plane-wave PAW DFT, from supercells' stresses, with each method on its own lattice. Against measurements, and as a share of their mean size, HSE06 missed the volumes of 12 dopants in Si, Ge, GaAs and diamond by 20% on average, the pressure shifts of 16 levels in Si, Ge, GaAs and InP by 19%, and the traceless dipoles of 6 defects in Si and diamond by 26%, with every clear sign right. Most of those levels' shifts are largely the band's own. No other host was checked, and so no oxide or nitride."], "members": [{"member": "Nb on a site of Hf", "HSE06": 0.0, "DD-r²SCAN": 0.7, "HSEsol": 0.5}, {"member": "Ta on a site of Hf", "HSE06": 0.2, "DD-r²SCAN": 0.8, "HSEsol": 0.9}], "agreement": {"margin": 0.7, "all methods": {"on_each_member's_sign": {"agree": 0, "disagree": 0, "too_close_to_tell": 2}, "on_each_pair's_order": {"agree": 0, "disagree": 0, "too_close_to_tell": 1}}, "DD-r²SCAN against HSE06": {"on_each_member's_sign": {"agree": 0, "disagree": 0, "too_close_to_tell": 2}, "on_each_pair's_order": {"agree": 0, "disagree": 0, "too_close_to_tell": 1}, "mean_difference": 0.65, "mean_absolute_difference_as_percent_of_the_mean_size": null, "mean_absolute_difference_in_changes_between_members_as_percent_of_their_mean_size": null}, "HSEsol against HSE06": {"on_each_member's_sign": {"agree": 0, "disagree": 0, "too_close_to_tell": 2}, "on_each_pair's_order": {"agree": 0, "disagree": 0, "too_close_to_tell": 1}, "mean_difference": 0.6, "mean_absolute_difference_as_percent_of_the_mean_size": null, "mean_absolute_difference_in_changes_between_members_as_percent_of_their_mean_size": null}}}]}